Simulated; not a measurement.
{"film": "amorphous InGaZnO₄ of low density (5.53 g/cm³)", "defect": "one added O", "series": "Added O atoms in amorphous InGaZnO₄ of low density (5.53 g/cm³), from site to site", "method": "Plane-wave PAW DFT in our DFT code, at the one k-point (¼, ¼, ¼) and at the film's own fixed lattice. r²SCAN found the structures, with the middle of a smooth cutoff at 330 eV in the searches and then at 540 eV. HSE06, DD-PBE0 and HISS are single points at those structures, at 510 eV. DD-PBE0 has 1/ε∞ = 0.292 of exact exchange, by the film's calculated ε∞, and HISS is a double range-separated hybrid. An even number of electrons was relaxed without spin, and then tested for a lower magnetic state in r²SCAN, but in the hybrids only at a peroxide's saddles with a narrow gap. \"HSE06, relaxed\" is no single point, but has each structure converged again in HSE06. At each charge DFT relaxed starting structures about the site. Where a first round of those gave a form of the wanted sort, with an even number of electrons, a learned potential proposed more. The lowest form of that sort was taken, which needn't be the lowest in the cell. Where hops were searched, it then settled, step by step, into any lower minimum that it reaches with its charge kept, either over less than 0.2 eV or, if that minimum is no hop away, by a way no higher than its lowest hop. The film wasn't annealed about it. At −2 the added O is an oxide ion like the rest, and is taken to be the one that is left over when all O are matched to the perfect film's sites by the least movement. At 0 two O are bonded, as a peroxide. The first starts lay within about 3.5 Å of the chosen O, and were followed wherever they relaxed to. The charge −1, which has one hole within 4.2 Å of the added O, was searched from their forms. A single hole counts as trapped if two atoms have at least 0.45 of its spin in r²SCAN, by Hirshfeld's moments. r²SCAN tends to spread a hole, and to distort the film too little about it. It may find none where a hybrid would, and the hybrids' single points may bind one too weakly. That, or a missed form, would make the correlation energy U too low. So a hole was also relaxed in HSE06 directly, with the metals pushed back from one O near the defect, and the spin set there. It began from r²SCAN's lowest minimum, or from the form with no hole, and r²SCAN's starts may include its result. In \"HSE06, relaxed\", levels and comparisons between sites take the lower of the two forms, unless that hole went over 4.2 Å away. Where it's over 0.1 eV the lower, those comparisons leave out the other methods' values that involve this charge, as a film's means always do. They leave out those values in every method where HSE06's hole didn't stay at the defect, and r²SCAN's lies over 0.2 eV above one that spread or went elsewhere. A hop moves the defect by over 1.5 Å, or changes which anions are bonded to each other. It keeps its charge all the way, and in r²SCAN has a barrier back of at least 0.15 eV. Ways on which the charge leaves for a band weren't aimed at, and don't count. An oxide ion often moves by pushing on the next, so any O within 3 Å of it may make that move. But where the spare's own place moves no more than 1.5 Å, it's called a rearrangement, and isn't ranked among the ion's hops. A peroxide's paths were searched without spin, so a lower one on which its two holes part would be missed. A hop's barrier is r²SCAN's highest saddle over the start, with no zero-point energy or correction for images. Where it has several, those within 0.1 eV of that one were tested too, and some lower ones, as where its prefactor is large. So was every saddle at which a peroxide's bond is over 1.6 Å long, or shared with a third O, as the hybrids raise those. Its rate adds the waiting time over any of them that lengthens the wait by a quarter or more in some method. An untested one may still be the slowest. A rate is along that one way, and counts no time in any minimum but the start. A hop's end may fall further. A single hop may be undone, so these aren't the activation energies of diffusion. Climbing-image nudged elastic bands (NEBs) ran towards the likeliest neighbouring minima. A saddle was sought at each hump, and any that converged was relaxed down both sides, until saddles, or NEBs with no hump, joined the two ends, or a few rounds had run. The lowest hops found are given, with each sort of end in turn. Rates are from harmonic transition-state theory with quantum modes and no thermal expansion, times Skodje and Truhlar's tunnelling factor for a parabolic barrier. A prefactor is one saddle's rate divided by exp(−barrier/kT), so it includes the zero-point energy, which the barrier leaves out. Every method's rate has r²SCAN's prefactor, in which any other mode within 15 cm⁻¹ of zero counts as 15. The modes are the whole cell's, at the lower cutoff. Structures and charges are r²SCAN's. A way that was still unjoined after a few rounds of NEBs was dropped, unless those put it under every joined hop, in which case more were run. In, Ga and Zn count as bonded to O, F or N within 2.65, 2.35 and 2.5 Å, and to Cl within 0.35 more. Two anions are bonded within 2.1 Å, or 2.3 with Cl. A metal's count of O leaves out an added O₂. Its bond to O is broken or made if it passes that length by 0.15 Å on both sides.", "film's_making": "The film is modelled by 8 cubic, periodic and stoichiometric cells of 168 atoms, with no surface and no hydrogen of their own. A learned potential cooled each from a melt, at 10 K/ps from 1,900 to 700 K, in a swollen box that it then released, which left it less dense, with wider voids. r²SCAN relaxed the cells to zero pressure, though a cube keeps a shear stress of about 1 GPa, and aged them: it put a vacancy (neutral, and +2) or a proton at each O, or a hydride beside each metal atom, relaxed, undid that and relaxed again, and kept any form that was over 0.04 eV lower with no O–O or metal–metal bond. A wider search can still find lower ones. A sputtered or ALD film isn't made so, and its structure may differ.", "known_errors": "At 14 sites of seven such defects in two compositions, r²SCAN's search was repeated with about twice the starts and paths. Two, of F and Cl in an O's place, found lower starts and hadn't ended. Of the others' 14 lowest barriers, eight stayed within 0.05 eV, and six fell, by 3 to 23%, so a lower hop is often missed. Converged again in cells four times as large, in r²SCAN at the lower cutoff, 13 barriers moved by 0.06 eV (root mean square; 4% of their mean), and one of them by about 20%. Another, which moves 26 atoms, didn't converge there. At the same structures, 94 r²SCAN barriers, none of them O₂'s, differed in VASP by 0.05 eV (root mean square; 4% of their mean), and the oxide ion's by 9%. Against the RPA at the same structures, 131 barriers of F, Cl, N₂ and the oxide ion differed by 8% in r²SCAN, 4% in HSE06, 5% in DD-PBE0 and 14% in HISS (root mean squares, over their mean of 1.3 eV). But 31 of a peroxide were on average 5% under the RPA's in r²SCAN, and 28% over it in HSE06, 33% in DD-PBE0 and 55% in HISS. These defects' prefactors weren't tested, and nor was the harmonic approximation.", "lab_check": "We know of no measured barrier or rate that is surely this defect's, so these values are unchecked.", "cell": {"atoms": "In24 Ga24 Zn24 O96", "side_Å": 13.09, "film's_density_g/cm³": 5.53}, "site": "cell 5, site 152, an O that was chosen at random, apart from its cell's others, though its defect then led to a lower form of the cell", "charges": [{"charge": "−2", "start": {"it_is": "an oxide ion", "its_anions": [{"atom": "O", "its_metals_(and_how_many_O_each_has)": "Zn at 1.87 Å (4 O), Zn at 1.89 Å (4 O), In at 2.11 Å (6 O)", "Bader_charge_e": -1.26}]}, "other_charges'_lowest_forms,_with_electrons_at_the_conduction_edge": {"0": {"away_Å": 7.7, "over_this_start,_with_that_move_but_no_barrier_eV": {"r²SCAN": 2.27, "HSE06": 2.63, "DD-PBE0": 3.57, "HISS": 3.43, "HSE06, relaxed": 2.7}}, "−1": {"away_Å": 0.2, "over_this_start,_with_that_move_but_no_barrier_eV": {"r²SCAN": 0.78, "HSE06": 1.44, "DD-PBE0": 2.0, "HISS": 2.07, "HSE06, relaxed": 1.3}}}, "search": "43 relaxations at neighbouring places, 24 NEBs and 22 saddles, some of which may be the same", "hops": [{"hop": "the spare oxide ion moves on", "the_spare's_place_moves,_whichever_O_takes_it,_by_Å": 4.03, "saddles_on_the_way": 4, "film's_change": {"furthest_move": "O by 1.69 Å", "move_over_0.5_Å": "6 O, 2 Ga and 3 Zn", "bonds_broken": "1 In–O, 3 Ga–O and 4 Zn–O", "bonds_made": "2 In–O, 3 Ga–O and 4 Zn–O"}, "saddle": {"its_unstable_mode_moves_most": "Ga", "moving_O's_metals": "In at 2.08 Å (5 O), In at 2.11 Å (6 O), Zn at 2.16 Å (5 O)", "atoms_within_3.5_Å_of_the_moving_O_xyz": "O 0.00 0.00 0.00; In 1.65 -1.20 0.40; In -0.60 -0.89 -1.82; Zn 0.92 1.96 -0.05; Ga -1.35 -1.23 1.79; O -0.28 2.16 1.66; O 0.68 -2.59 -0.96; O -2.46 0.24 1.75; O 2.27 -0.21 2.15; O 0.18 2.76 -1.64; Ga -2.09 2.01 1.40; O -0.15 -0.94 3.09; O -1.47 -2.77 0.90; O -2.72 -0.11 -1.87; O 1.30 -0.98 -2.94; O 2.89 1.87 0.14; O -0.62 0.64 -3.35", "imaginary_wavenumber_cm⁻¹": 129}, "end": {"it_is": "an oxide ion", "its_anions": [{"atom": "O", "its_metals_(and_how_many_O_each_has)": "Ga at 1.86 Å (4 O), Ga at 1.88 Å (5 O), In at 2.07 Å (6 O)", "Bader_charge_e": -1.32}]}, "end_over_the_start_eV": {"r²SCAN": 0.36, "HSE06": 0.4, "DD-PBE0": 0.36, "HISS": 0.34, "HSE06, relaxed": 0.4}, "barrier_eV": {"r²SCAN": 0.64, "HSE06": 0.74, "DD-PBE0": 0.74, "HISS": 0.8, "HSE06, relaxed": 0.75}, "barrier's_range_across_methods": {"eV": 0.16, "percent_of_their_mean": 22}, "zero-point_change_eV": -0.01, "rates": {"100 °C": {"prefactor_THz": 8.4, "log10_of_the_rate_per_second": {"r²SCAN": 4.3, "HSE06": 2.9, "DD-PBE0": 2.9, "HISS": 2.1, "HSE06, relaxed": 2.7}, "range_in_decades": 2.2}, "250 °C": {"prefactor_THz": 8.4, "log10_of_the_rate_per_second": {"r²SCAN": 6.7, "HSE06": 5.8, "DD-PBE0": 5.8, "HISS": 5.2, "HSE06, relaxed": 5.7}, "range_in_decades": 1.5}, "400 °C": {"prefactor_THz": 8.4, "log10_of_the_rate_per_second": {"r²SCAN": 8.1, "HSE06": 7.4, "DD-PBE0": 7.3, "HISS": 6.9, "HSE06, relaxed": 7.3}, "range_in_decades": 1.2}}}, {"hop": "the spare oxide ion moves on", "the_spare's_place_moves,_whichever_O_takes_it,_by_Å": 1.87, "saddles_on_the_way": 2, "film's_change": {"furthest_move": "O by 1.87 Å", "move_over_0.5_Å": "3 O", "bonds_broken": "1 In–O and 1 Ga–O", "bonds_made": "1 In–O, 1 Ga–O and 1 Zn–O"}, "saddle": {"its_unstable_mode_moves_most": "O", "moving_O's_metals": "Zn at 1.84 Å (4 O), Zn at 1.86 Å (4 O)", "atoms_within_3.5_Å_of_the_moving_O_xyz": "O 0.00 0.00 0.00; Zn -1.18 -0.24 1.40; Zn 0.88 -1.34 -0.95; O -1.56 1.85 0.90; Zn 0.16 2.67 0.92; O 1.83 2.25 0.00; Ga 2.29 1.13 1.41; O 1.47 -2.49 0.56; O -0.30 -1.45 -2.59; Ga -2.30 1.84 -0.81; O 0.06 -0.54 3.07; In -2.19 -1.49 -1.80; O -1.15 2.14 -2.17; O -3.13 0.21 -0.98; Zn 1.89 2.00 -1.87; Zn -0.44 0.55 -3.27; Zn 1.42 -1.83 2.46; O 2.71 -1.48 -1.61", "imaginary_wavenumber_cm⁻¹": 163}, "end": {"it_is": "an oxide ion", "its_anions": [{"atom": "O", "its_metals_(and_how_many_O_each_has)": "Ga at 1.91 Å (5 O), Zn at 1.94 Å (4 O), Zn at 1.94 Å (4 O)", "Bader_charge_e": -1.3}]}, "end_over_the_start_eV": {"r²SCAN": 0.22, "HSE06": 0.26, "DD-PBE0": 0.29, "HISS": 0.37, "HSE06, relaxed": 0.26}, "barrier_eV": {"r²SCAN": 0.92, "HSE06": 0.97, "DD-PBE0": 1.0, "HISS": 1.05, "HSE06, relaxed": 0.98}, "barrier's_range_across_methods": {"eV": 0.13, "percent_of_their_mean": 14}, "zero-point_change_eV": -0.02, "rates": {"100 °C": {"prefactor_THz": 28.0, "log10_of_the_rate_per_second": {"r²SCAN": 1.1, "HSE06": 0.3, "DD-PBE0": -0.1, "HISS": -0.7, "HSE06, relaxed": 0.3}, "range_in_decades": 1.8}, "250 °C": {"prefactor_THz": 27.0, "log10_of_the_rate_per_second": {"r²SCAN": 4.6, "HSE06": 4.1, "DD-PBE0": 3.8, "HISS": 3.3, "HSE06, relaxed": 4.0}, "range_in_decades": 1.3}, "400 °C": {"prefactor_THz": 27.0, "log10_of_the_rate_per_second": {"r²SCAN": 6.6, "HSE06": 6.1, "DD-PBE0": 5.9, "HISS": 5.6, "HSE06, relaxed": 6.1}, "range_in_decades": 1.0}}}], "barriers_of_the_other_hops_that_were_found,_in_r²SCAN_at_the_lower_cutoff_eV": [1.33, 1.54, 1.8, 2.32, 2.53, 2.65], "notes": ["While its hops were searched, it settled 0.08 eV under the first search's lowest form, in r²SCAN, and they start from there."]}, {"charge": "0", "start": {"it_is": "a peroxide ion", "bonds": ["O–O at 1.471 Å"], "its_anions": [{"atom": "O", "its_metals_(and_how_many_O_each_has)": "Zn at 1.99 Å (4 O), In at 2.15 Å (6 O)", "Bader_charge_e": -0.71}, {"atom": "O", "its_metals_(and_how_many_O_each_has)": "Zn at 1.96 Å (5 O), In at 2.11 Å (5 O), In at 2.50 Å (6 O)", "Bader_charge_e": -0.71}]}, "other_charges'_lowest_forms,_with_electrons_at_the_conduction_edge": {"−1": {"away_Å": 7.8, "over_this_start,_with_that_move_but_no_barrier_eV": {"r²SCAN": -1.49, "HSE06": -1.19, "DD-PBE0": -1.56, "HISS": -1.36, "HSE06, relaxed": -1.4}}, "−2": {"away_Å": 7.7, "over_this_start,_with_that_move_but_no_barrier_eV": {"r²SCAN": -2.27, "HSE06": -2.63, "DD-PBE0": -3.57, "HISS": -3.43, "HSE06, relaxed": -2.7}}}, "search": "36 relaxations at neighbouring places, 15 NEBs and 18 saddles, some of which may be the same", "hops": [{"hop": "the O–O bond passes to another pair of O", "saddles_on_the_way": 1, "film's_change": {"furthest_move": "O by 2.44 Å", "move_over_0.5_Å": "2 O and 1 In", "bonds_broken": "2 In–O and 2 Zn–O", "bonds_made": "1 In–O and 2 Zn–O"}, "saddle": {"its_unstable_mode_moves_most": "O", "bonds": ["O–O at 1.848 Å", "O–O at 2.091 Å"], "its_anions": [{"atom": "O", "its_metals_(and_how_many_O_each_has)": "Ga at 1.96 Å (5 O), In at 2.18 Å (5 O), In at 2.23 Å (5 O)", "Bader_charge_e": -1.03}, {"atom": "O", "its_metals_(and_how_many_O_each_has)": "Zn at 2.15 Å (4 O), Ga at 2.17 Å (5 O), In at 2.32 Å (5 O), Zn at 2.41 Å (5 O)", "Bader_charge_e": -0.68}, {"atom": "O", "its_metals_(and_how_many_O_each_has)": "In at 2.12 Å (5 O), Zn at 2.15 Å (5 O), In at 2.20 Å (5 O), Zn at 2.28 Å (5 O)", "Bader_charge_e": -1.1}], "moving_O's_metals": "Zn at 2.15 Å (4 O), Ga at 2.17 Å (5 O), In at 2.32 Å (5 O), Zn at 2.41 Å (5 O)", "atoms_within_3.5_Å_of_the_moving_O_xyz": "O 0.00 0.00 0.00; O -1.40 0.96 -0.73; O 1.67 -0.77 0.99; Zn -1.13 -1.64 -0.83; Ga -1.14 1.44 1.15; In 0.42 1.29 -1.88; Zn 1.85 1.35 0.74; O 0.66 -2.24 -1.12; O -1.18 0.17 2.47; O 0.37 2.47 1.14; O 2.31 1.17 -1.18; In 0.66 -0.91 2.84; Zn 1.28 -2.98 0.54; O -2.41 -2.22 0.58; O -0.44 0.21 -3.38", "imaginary_wavenumber_cm⁻¹": 286}, "end": {"it_is": "a peroxide ion", "bonds": ["O–O at 1.449 Å"], "its_anions": [{"atom": "O", "its_metals_(and_how_many_O_each_has)": "Ga at 1.87 Å (4 O), In at 2.14 Å (5 O)", "Bader_charge_e": -0.76}, {"atom": "O", "its_metals_(and_how_many_O_each_has)": "Zn at 2.00 Å (4 O), In at 2.16 Å (4 O)", "Bader_charge_e": -0.65}]}, "end_over_the_start_eV": {"r²SCAN": 0.67, "HSE06": 0.64, "DD-PBE0": 0.67, "HISS": 0.75, "HSE06, relaxed": 0.63}, "barrier_eV": {"r²SCAN": 1.37, "HSE06": 1.75, "DD-PBE0": 1.86, "HISS": 2.15, "HSE06, relaxed": 1.75}, "barrier's_range_across_methods": {"eV": 0.78, "percent_of_their_mean": 44}, "zero-point_change_eV": -0.08, "rates": {"100 °C": {"prefactor_THz": 60.0, "log10_of_the_rate_per_second": {"r²SCAN": -4.7, "HSE06": -9.9, "DD-PBE0": -11.4, "HISS": -15.2, "HSE06, relaxed": -9.8}, "range_in_decades": 10.5}, "250 °C": {"prefactor_THz": 41.0, "log10_of_the_rate_per_second": {"r²SCAN": 0.4, "HSE06": -3.2, "DD-PBE0": -4.3, "HISS": -7.1, "HSE06, relaxed": -3.2}, "range_in_decades": 7.5}, "400 °C": {"prefactor_THz": 35.0, "log10_of_the_rate_per_second": {"r²SCAN": 3.3, "HSE06": 0.4, "DD-PBE0": -0.4, "HISS": -2.5, "HSE06, relaxed": 0.5}, "range_in_decades": 5.8}}}], "barriers_of_the_other_hops_that_were_found,_in_r²SCAN_at_the_lower_cutoff_eV": [1.59, 1.61, 1.64, 1.64, 1.67, 1.8, 2.26], "notes": ["r²SCAN's search also met a minimum 0.58 eV under the start, with the defect 4.6 Å away and 3 of the atoms moved by over 0.5 Å.", "In r²SCAN, HSE06, DD-PBE0, HISS and relaxed HSE06, another charge's lowest form lies under the top of every hop that was found, so it may sooner change its charge in a film that has free electrons. Doing so in place may take more."]}], "note_on_the_runs": "A run of rough relaxations has up to four, with the time of all and the steps of the longest.", "run_times": ["rough r²SCAN relaxations of a search, in our DFT code, 48 runs (169 atoms): 224 to 3,621 s each on 4 vCPUs (AMD EPYC, Intel Xeon).", "rough r²SCAN bands, with their saddles and descents, in our DFT code, 91 runs (169 atoms): 183 to 7,919 s each on 4 vCPUs (AMD EPYC, Intel Xeon).", "r²SCAN saddle search and single point, in our DFT code, 3 runs (169 atoms): 220 to 449 s each on 8 vCPUs (AMD EPYC).", "single points in HSE06, DD-PBE0, HISS, with the search for lower states, in our DFT code, 6 runs (169 atoms): 40 to 125 s each on one H100.", "HSE06 saddle search and single point, in our DFT code, 3 runs (169 atoms): 30 to 40 s each on one H100.", "r²SCAN relaxation and single point, in our DFT code, 3 runs (169 atoms): 183 to 447 s each on 8 vCPUs (AMD EPYC, Intel Xeon).", "HSE06 relaxation and single point, in our DFT code, 3 runs (169 atoms): 25 to 34 s each on one H100.", "the whole cell's rough r²SCAN force constants, by finite differences, in our DFT code, 6 runs (169 atoms): 184 to 202 s each on one H100.", "single points in r²SCAN, HSE06, DD-PBE0, HISS, with the search for lower states, in our DFT code, 2 runs (169 atoms): 41 s each on one H100."]}